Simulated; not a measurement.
{"formula": "RbBa2TaO5", "space_group": "Immm", "property": "band gap", "method": {"name": "HSE06, without phonons or spin–orbit coupling, but for the values that name the coupling", "program": "dft"}, "notes": ["HSE06's band edges were sought on its k-mesh, at points where the ground state's bands lie at or near their edges, and where its own levels pointed to a narrower gap. So a place that symmetry doesn't fix is usually taken from those bands, and is only rough.", "The change that spin–orbit coupling makes to the gap is from HSE06 made self-consistent with it.", "Coordinates of k are in the reciprocal axes of the conventional cell."], "values": {"band_gap_eV": 4.79, "gap_type": "indirect", "valence_top_at": "near k = (0, 0.22, 0)", "conduction_bottom_at": "zone-boundary point k = (0, 0, 1)", "least_direct_gap_eV": 4.83, "least_direct_gap_at": "near k = (0.14, 0, 1)", "band_gap_with_spin_orbit_eV": 4.78, "least_direct_gap_with_spin_orbit_eV": 4.83}, "structure": {"cell": {"a": 4.059, "b": 6.529, "c": 12.078}, "sites": [["Rb", "2a", 0, 0, 0], ["Ba", "4j", 0.5, 0, 0.274], ["Ta", "2c", 0.5, 0.5, 0], ["O", "2d", 0.5, 0, 0.5], ["O", "8l", 0, 0.2086, 0.3785]], "relaxed_in": "r²SCAN", "starting_structure": "a guess, made by putting other elements into another crystal's structure, and relaxing or resizing it with learned potentials"}, "ground_state": {"method": "r²SCAN", "program": "dft", "energy_above_hull_meV_per_atom": 4, "band_gap_eV": 3.76, "band_gap_with_spin_orbit_eV": 3.75, "magnetic_order": "none"}, "notes_on_the_results": {"on_the_method": {"known_error": "In our tests on 35 oxides of early transition metals to which it gave over 4 eV, HSE06's gap was always wider than the measured one, mostly an edge of absorption, by 1.0 eV on average."}}, "run_times": {"this_property": ["HSE06 single point with band energies, 2 runs (9 atoms): 8 s (32 k-points, bands at 2 k-points) and 18 s (45 k-points, bands at 10 k-points) on 16 vCPUs.", "HSE06+SOC single point with band energies (9 atoms, 32 k-points, bands at 2 k-points): 27 s on 16 vCPUs (AMD EPYC).", "Together these used 14 vCPU-minutes."]}}